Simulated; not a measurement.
{"formula": "FrNa2AsS4", "space_group": "I-42m", "property": "effective masses", "method": {"name": "r²SCAN+rVV10 without spin–orbit coupling or phonons, as the bare bands' conductivity masses, averaged over each edge's carriers at 300 K", "program": "The DFT code and BoltzTraP2 26.3.1", "known_error": "In our tests against HSE06 with spin–orbit coupling, r²SCAN's mean masses were 8% off for the electrons of 12 semiconductors and 13% off for the holes of nine, which were mostly too light."}, "notes": ["A carrier's mass is the harmonic mean over directions.", "The distance to the next band is the least at one k-point, among the states within 0.1 eV of the edge.", "Spin–orbit coupling on its heavy atoms can change the masses markedly.", "Coordinates of k are in the reciprocal axes of the conventional cell.", "The remaining notes are on the crystal's structure and ground state.", "Nearly all the compounds of Fr from which the hull is built are copies of like elements' compounds, so a missing competing phase is likelier than usual.", "The gap in r²SCAN+rVV10 is typically 20 to 30% too narrow, by our tests."], "values": {"electron_mass_mₑ": 0.9, "electron_masses_by_direction_mₑ": {"in the ab plane": 1.1, "along c": 0.68}, "electron_density_of_states_mass_mₑ": 0.88, "effective_density_of_conduction_states_at_300_K_per_cm3": 2.1e+19, "conduction_bottom_at": "zone-boundary point k = (0, 0, 1)", "distance_to_the_next_conduction_band_eV": 2.2, "hole_mass_mₑ": 1.9, "hole_masses_by_direction_mₑ": {"in the ab plane": 1.6, "along c": 3.0}, "hole_density_of_states_mass_mₑ": 3.7, "effective_density_of_valence_states_at_300_K_per_cm3": 1.8e+20, "valence_top_at": "zone-boundary point k = (0.5, 0.5, 0)", "distance_to_the_next_valence_band_eV": 0.0}, "structure": {"cell": {"a": 7.202, "c": 8.779}, "sites": [["Fr", "2a", 0, 0, 0], ["Na", "4d", 0, 0.5, 0.25], ["As", "2b", 0, 0, 0.5], ["S", "8i", 0.1764, 0.1764, 0.3606]], "relaxed_in": "r²SCAN+rVV10", "starting_structure": "a guess, made by putting other elements into another crystal's structure, with its cell estimated from like compounds, by learned potentials and a fit to DFT's volumes"}, "ground_state": {"method": "r²SCAN+rVV10", "program": "dft", "energy_above_hull_meV_per_atom": 30, "magnetic_order": "none"}, "run_times": {"this_property": ["r²SCAN+rVV10 single point with band energies (8 atoms, 75 k-points, bands at 30 k-points): 27 s on 4 vCPUs (Intel Xeon).", "r²SCAN+rVV10 single point with band energies, 4 runs (8 atoms, 75 k-points): from 10 s (bands at 169 k-points) to 24 s (bands at 320 k-points) on 16 vCPUs, summing to 60 s.", "BoltzTraP2, band interpolation and Boltzmann transport (8 atoms, 4 bands, 416 irreducible k-points): 4 s on 4 vCPUs (AMD EPYC).", "Together these used 18 vCPU-minutes."]}}